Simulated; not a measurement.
{"formula": "LaYGa", "space_group": "Pnma", "property": "magnetic ordering temperature, exchange couplings and magnons", "method": {"name": "r²SCAN linear response, with a classical Monte Carlo", "program": "The DFT code and UppASD 6.0.2"}, "notes": ["The spins are turned slightly, with all the electrons free to relax, and the energy is mapped on E = −Σ J e·e over pairs of unit vectors, so a positive J favours parallel spins.", "The Curie–Weiss temperature is much rougher than an ordering temperature, and can have the wrong sign where couplings compete.", "A coupling's neighbours are the number of such pairs that an atom of its first site has, on average.", "The remaining notes are on the crystal's structure and ground state.", "r²SCAN can give a metal moments that are too large, or that the real one lacks, and can choose the wrong order."], "caution": "Some of these results are doubtful; see the notes after them.", "structure": {"cell": {"a": 8.292, "b": 4.788, "c": 8.801}, "sites": [["La", "4c", 0.0239, 0.25, 0.1649], ["Y", "4c", 0.1442, 0.25, 0.5755], ["Ga", "4c", 0.2806, 0.25, 0.887]], "relaxed_in": "r²SCAN", "starting_structure": "a guess, made by putting other elements into another crystal's structure, and relaxing or resizing it with learned potentials"}, "values": {"curie_temperature_K": 229, "mean_field_temperature_K": 347, "curie_weiss_temperature_K": 347, "model_keeps_the_order": true, "magnon_bandwidth_meV": 534, "mean_spins_with_what_they_induce_μB": {"La": 0.66, "Y": 0.32}, "chief_couplings": [{"pair": "La–Y", "distance_Å": 3.59, "neighbours": 2, "J_meV": 5.1}, {"pair": "La–Y", "distance_Å": 3.73, "neighbours": 2, "J_meV": 10.6}, {"pair": "La–Y", "distance_Å": 3.75, "neighbours": 1, "J_meV": 5.9}, {"pair": "La–Y", "distance_Å": 3.79, "neighbours": 1, "J_meV": 7.3}, {"pair": "Y–Y", "distance_Å": 3.64, "neighbours": 2, "J_meV": 5.0}, {"pair": "La–La", "distance_Å": 3.78, "neighbours": 2, "J_meV": 26.0}]}, "ground_state": {"method": "r²SCAN", "program": "dft", "energy_above_hull_meV_per_atom": 2, "magnetic_order": "ferromagnetic"}, "notes_on_the_results": {"notes": ["No d or f shell in it has a moment of over 0.25 μB, so the model takes the atoms with the largest moments for its spins. Such moments needn't act as rigid spins, so its temperatures may be far off.", "In this calculation it is a metal.", "All of one atom's couplings add up to: La +111, Y +48.4 meV. The model fades them out between 12 and 24 Å, and each sum is of the faded ones, though the chief couplings are given whole.", "In the model this order is stable against every small turn, so no spiral, canting or other order lies lower.", "Moments this small change their size as they turn, which the model leaves out, so the temperatures may be wrong by a factor of two or more.", "The magnons are from linear spin-wave theory without anisotropy, and the stiffness D of ħω = Dq² is 623 meV Å², the geometric mean of three principal values that run from 480 to 860. That is an exchange stiffness A of 2.8 pJ/m. But the long waves depend too much on distant couplings for that to be given as a value. The higher magnons would be broadened by the electrons' spin flips. The model holds these small moments at a fixed size, so its magnons may be far off.", "The response is on a k-mesh of 256 points, with a smearing of 0.1 eV.", "A metal's distant couplings converge slowly. In our test on 142 metals of up to 16 atoms, by the force theorem, a k-mesh 1.5 times as fine, with the couplings faded out by 36 Å, changed the mean-field temperature by a median 1%. It changed those stiffnesses and magnon speeds that we would give as values by a median 3%, and one in ten by over 14%, and it reversed the order's stability against small turns in 9 of the metals."]}, "run_times": {"this_property": ["r²SCAN single point (12 atoms, 54 k-points, spin-polarised, light settings): 24 s on 4 vCPUs (AMD EPYC).", "r²SCAN single point with exchange couplings (12 atoms, 256 k-points, spin-polarised): 39 min on 16 vCPUs (Intel Xeon).", "UppASD, classical Heisenberg Monte Carlo temperature scan with the model's ground state and spin waves (8 spins and 5,260 couplings per cell, supercells of some thousands of spins): 4.2 min on 4 vCPUs (Intel Xeon).", "Together these used 11 vCPU-hours."]}}